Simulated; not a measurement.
{"formula": "Fr2SnS4", "space_group": "C2/m", "property": "relaxed structure and formation energy", "method": {"name": "r²SCAN+rVV10", "program": "dft", "known_error": "On compounds with a large volume per atom in our tests, it missed measured formation enthalpies by 0.06 eV per atom and volumes by 1.7% on average."}, "notes": ["A learned potential took the relaxation's first steps, and DFT finished it. No distortion of lower symmetry was looked for, except any that an order of spins or orbitals brings, so the crystal may be unstable against one.", "The values with spin–orbit coupling rest on a further run, with no atom moved. All the others leave it out.", "The hull is built from a list of measured and predicted phases of these elements, in the same method. Most of those were relaxed by a learned potential and then loosely by DFT, which in a few left the potential's cell as it was.", "A label such as Fr1 counts that element's sites, in the structure's order.", "Rough estimates, from structures that learned potentials relaxed, put some other structures of this formula higher, and DFT didn't calculate them.", "Nearly all the compounds of Fr from which the hull is built are copies of like elements' compounds, so a missing competing phase is likelier than usual.", "Francium has no stable isotope, so this crystal is radioactive.", "The gap in r²SCAN+rVV10 is typically 20 to 30% too narrow, by our tests."], "values": {"formation_energy_eV_per_atom": -0.947, "energy_above_hull_meV_per_atom": 16, "band_gap_eV": 2.28, "gap_is_direct": false, "least_direct_gap_eV": 2.39, "density_g_per_cm3": 4.7, "volume_Å3_per_atom": 35.0, "magnetic_order": "none", "formation_energy_with_spin_orbit_eV_per_atom": -0.947, "band_gap_with_spin_orbit_eV": 2.27, "least_direct_gap_with_spin_orbit_eV": 2.39, "dimensions_of_bonding": 3, "is_polar": false, "nearest_neighbours_Å": {"S–S": 2.08, "Sn–S": 2.32, "Fr–S": 3.52}, "neighbours": {"Fr1": "9 S at 3.52 to 3.81 Å", "Fr2": "9 S at 3.61 to 3.84 Å", "Sn": "4 S (1 at 2.32, 1 at 2.33 and 2 at 2.49 Å) [SnS₄ tetrahedron, angles 100 to 127°]", "S1": "1 Sn at 2.33 Å and 5 Fr (1 at 3.52, 1 at 3.62 and 3 at 3.79 Å)", "S2": "1 Sn at 2.32 Å and 5 Fr at 3.61 to 3.81 Å", "S3": "1 S at 2.08 Å, 1 Sn at 2.49 Å (S–S–Sn 104°) and 4 Fr at 3.71 to 3.84 Å"}, "lowest_mixture_of_other_formulas": [{"formula": "Fr2SnS3", "space_group": "C2/m", "share_of_atoms": 0.571, "formation_energy_eV_per_atom": -1.114, "structure_is_by_analogy": true}, {"formula": "FrSnS3", "space_group": "P-1", "share_of_atoms": 0.238, "formation_energy_eV_per_atom": -0.847, "structure_is_by_analogy": true}, {"formula": "FrS3", "space_group": "P-1", "share_of_atoms": 0.191, "formation_energy_eV_per_atom": -0.653, "structure_is_by_analogy": true}], "energy_above_that_mixture_meV_per_atom": 16}, "structure": {"cell": {"a": 15.263, "b": 7.529, "c": 10.104, "beta": 122.44}, "sites": [["Fr", "4i", 0.0832, 0, 0.3499], ["Fr", "4i", 0.3363, 0, 0.209], ["Sn", "4i", 0.341, 0, 0.7928], ["S", "4i", 0.1787, 0, 0.764], ["S", "4i", 0.3752, 0, 0.5946], ["S", "8j", 0.0755, 0.2453, 0.0242]], "relaxed_in": "r²SCAN+rVV10", "before_relaxation": {"source": "a guess, made by putting other elements into another crystal's structure, with its cell estimated from like compounds, by learned potentials and a fit to DFT's volumes", "space_group": "C2/m", "cell": {"a": 15.398, "b": 7.67, "c": 10.251, "beta": 122.46}, "sites": [["Fr", "4i", 0.0848, 0, 0.351], ["Fr", "4i", 0.338, 0, 0.2057], ["Sn", "4i", 0.3407, 0, 0.7897], ["S", "4i", 0.1766, 0, 0.7588], ["S", "4i", 0.374, 0, 0.5901], ["S", "8j", 0.0765, 0.2445, 0.0279]]}}, "notes_on_the_results": {"notes": ["The formation energy is relative to bcc Fr (a calculated form, as the solid has never been made), grey Sn and orthorhombic S₈.", "The relaxed crystal is itself among the listed phases, one built by analogy with a form of Cs₂GeS₄.", "No moments survive from a start with parallel spins.", "The band gap is indirect, from the zone-boundary point k = (1, 0, 0) to a point near k = (0.19, 0, −0.02). The least direct gap lies at a point near k = (0.4, 0, −0.07). Here k is in the reciprocal axes of the conventional cell."]}, "run_times": {"relaxation_and_ground_state": ["The learned potential PET-MAD, first guess at the structure, which DFT may not use (14 atoms): 16 s on 4 vCPUs (AMD EPYC).", "r²SCAN+rVV10 single point, 2 runs (14 atoms): 17 s (96 k-points) and 39 s (24 k-points, spin-polarised) on 16 vCPUs.", "r²SCAN+rVV10 single point (14 atoms, 16 k-points): 37 s on 4 vCPUs (Intel Xeon).", "r²SCAN+rVV10 relaxation (14 atoms, 24 k-points, 8 steps): 1.7 min on 16 vCPUs (Intel Xeon).", "r²SCAN+rVV10 single point with band energies, 3 runs (14 atoms, 24 k-points): from 23 s (bands at 38 k-points) to 32 s (bands at 60 k-points) on 16 vCPUs (Intel Xeon), summing to 78 s.", "r²SCAN+rVV10 single point with band energies, 2 runs (14 atoms, 24 k-points, bands at 10 k-points): 47 to 49 s each on 4 vCPUs (Intel Xeon).", "r²SCAN+rVV10+SOC single point with band energies (14 atoms, 16 k-points, bands at 13 k-points): 83 s on 16 vCPUs (Intel Xeon).", "Together these used 95 vCPU-minutes."]}}